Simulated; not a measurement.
{"material": "R-3m CdCN₂(11-20) on Pmn2₁ Cu₂ZnSiS₄(010)", "family": "junctions of semiconductors and insulators", "design": {"substrate": "Cu2ZnSiS4", "film": "CdCN2", "fit": 1}, "method": "One abrupt interface between two stoichiometric slabs in vacuum, at 0 K, with the film strained to the substrate. Indices are on the axes of each space group's standard setting. Each crystal was relaxed beforehand in r²SCAN+rVV10 in VASP. The learned potential PET-MAD ranked its faces and endings, and with D3 chose the arrangement, and but for magnetic metals and some other magnets set the film's thinning and inner displacements and each slab's far face, which DFT holds as they are. r²SCAN+rVV10 in our DFT code (PAW, 480 eV, dipole correction) relaxed up to 6 Å on each side of the interface, and the same atoms of each slab alone, for up to three pairs of endings. The values are those of the pair with the highest work of separation less the cost of its two cuts, which is the potential's less what the bare slabs gain in DFT. Band edges are those of the unstrained bulk crystals in HSE06, plus any spin–orbit shift from r²SCAN in VASP, lined up by the atoms' potentials in each slab's middle, and followed to the interface along any field there.", "check_against_measurements": {"summary": "The valence offsets were compared with published measurements on 103 pairs, whatever face was measured, and the conduction offsets on 40, many of them derived from measured gaps. They were 0.91 and 0.93 eV off (root mean square). Half of the valence offsets were within 0.38 eV, but 19 missed by over 1 eV, and the worst by 3.9 eV. Sorted afterwards, those with a face that is said to be made neutral by a partly filled plane, or with a warning of a field, did no better than predicting no change, and those with a gap of over 6 eV were about 1.2 eV off. The work and the dipole are unchecked. About a fifth of the library was added after this comparison: most of its magnets, ordered alloys and semimetals, every crystal of over 24 atoms, and those with Pr, Nd or a noble gas.", "properties": {"valence offset": {"bar": "missed, with a mean error in a change of 0.92 eV, against a bar of 0.35 and 1.76 for predicting no change", "least_change_taken_as_resolved": "0.95 eV"}, "conduction offset": {"bar": "missed, with a mean error in a change of 0.70 eV, against a bar of 0.35 and 1.42 for predicting no change", "least_change_taken_as_resolved": "0.95 eV"}}}, "known_limit": "Our DFT code often warns that a k-mesh, which is shifted off Γ, lacks the crystal's symmetry. For 107 bulk crystals with that warning, the HSE06 gaps were within 0.1 eV of VASP's. Its effect on the slabs is untested.", "warnings": ["Nothing tests how far the two crystals would react in time, or whether this interface could be grown. Other faces, endings or oxygen contents can give very different values."], "caution": "Some of these results are doubtful; see the notes after them.", "substrate": {"formula": "Cu2ZnSiS4", "space_group": "Pmn2_1", "lattice_lengths_A": [7.283, 6.384, 6.099], "face": "(010)", "cells_in_the_ending": 1, "outer_planes_before_relaxing": "Cu₂S₂, ZnSiS₂ at 1.1 Å", "on_the_relaxed_bare_face": "each element's outermost atom lies at a depth of 0.0 Å for S, 0.7 Å for Cu, 1.1 Å for Si and 1.2 Å for Zn", "hse06_gap_eV": 2.7, "r2scan_rvv10_gap_without_spin_orbit_coupling_eV": 1.81, "spin_orbit_coupling_included": true, "bare_ionisation_energy_eV": 5.81, "bare_electron_affinity_eV": 3.11}, "film": {"formula": "CdCN2", "space_group": "R-3m", "lattice_lengths_A": [3.533, 3.533, 14.586], "face": "(11-20)", "cells_in_the_ending": 1, "outer_planes_before_relaxing": "CdCN₂, CdCN₂ at 1.8 Å", "on_the_relaxed_bare_face": "each element's outermost atom lies at a depth of 0.0 Å for C, 0.0 Å for N and 0.1 Å for Cd", "note": "The lattice lengths are the unstrained crystal's, and the bare levels the strained film's.", "hse06_gap_eV": 3.6, "r2scan_rvv10_gap_without_spin_orbit_coupling_eV": 2.73, "spin_orbit_coupling_included": true, "bare_ionisation_energy_eV": 5.57, "bare_electron_affinity_eV": 1.97}, "fit": "3 cells of CdCN₂(11-20) on 2 of Cu₂ZnSiS₄(010), with [1-100] along [001], in 88.8 Å² and 228 atoms; the film is strained by −0.1% and −0.3% in the plane and +0.1% along its normal", "values": {"valence_offset_eV": -0.57, "conduction_offset_eV": 0.33, "work_of_separation_J_per_m2": 0.52, "shortest_distance_across_A": 2.03, "interface_dipole_eV": -0.8, "alignment": "straddling (type I), with the lower conduction edge in Cu₂ZnSiS₄ and the higher valence edge in Cu₂ZnSiS₄"}, "standard_errors": {}, "definitions": {"valence_offset_eV": "The film's valence edge less the substrate's.", "conduction_offset_eV": "The film's conduction edge less the substrate's.", "work_of_separation_J_per_m2": "The energy to part the interface into two relaxed slabs, with the film still strained.", "shortest_distance_across_A": "The shortest distance between an atom of the substrate and one of the film.", "interface_dipole_eV": "How far joining raises the film's levels against the substrate's, from where a common vacuum level puts them."}, "search": ["the learned potential PET-MAD, with D3's dispersion, relaxed 32 placings, and has a work of separation of 0.57 J/m² for this one", "Cu₂ZnSiS₄ ends, before relaxing and in one cell of its face, in Cu₂S₂, ZnSiS₂ at 1.1 Å", "CdCN₂ ends, before relaxing and in one cell of its face, in CdCN₂, CdCN₂ at 1.8 Å"], "other_endings": [], "bonding": "shortest distance across 2.03 Å (N–Cu, the film's atom first); contacts within 1.17 times their covalent radii and 0.7 Å of both atoms' shortest: N–Cu 3.4 per nm² at 2.03–2.11 Å, Cd–S 2.3 per nm² at 2.54–2.70 Å", "structure": {"cell_A": [[6.099, 0.0, 0.0], [0.0, 14.566, 0.0], [0.0, 0.0, 50.4]], "symbols": "S S Cu Cu S Si Zn S S Zn Si S Cu Cu S S S S Cu Cu S Si Zn S S Zn Si S Cu Cu S S S S Cu Cu S Si Zn S S Zn Si S Cu Cu S S S S Cu Cu S Si Zn S S Zn Si S Cu Cu S S S S Cu Cu S Si Zn S S Zn Si S Cu Cu S S S S Cu Cu S Si Zn S S Zn Si S Cu Cu S S Cd C N N Cd C N N Cd C N N Cd C N N Cd C N N Cd C N N Cd C N N Cd C N N Cd C N N Cd C N N Cd C N N Cd C N N Cd C N N Cd C N N Cd C N N Cd C N N Cd C N N Cd C N N Cd C N N Cd C N N Cd C N N Cd C N N Cd C N N Cd C N N Cd C N N Cd C N N Cd C N N Cd C N N Cd C N N Cd C N N Cd C N N Cd C N N Cd C N N", "substrate_atoms": 96, "positions_from_the_learned_potential_A": [[0.71, 1.73, 6.63], [0.71, 5.56, 6.62], [2.79, 1.82, 7.31], [2.79, 5.46, 7.32], [4.01, 14.57, 7.64], [0.08, 0.0, 7.71], [0.13, 3.65, 7.85], [3.85, 3.64, 7.99], [0.76, 0.0, 9.76], [3.09, 0.0, 9.8], [3.1, 3.64, 9.99], [0.96, 3.64, 10.03], [6.09, 1.79, 10.94], [6.09, 5.5, 10.94], [3.83, 1.9, 11.01], [3.83, 5.39, 11.0], [0.77, 1.73, 13.1], [0.77, 5.55, 13.1], [3.03, 1.84, 13.15], [3.03, 5.44, 13.15], [4.0, 0.0, 14.09], [0.05, 0.0, 14.15], [0.04, 3.64, 14.27], [3.8, 3.64, 14.32], [0.75, 0.0, 16.16], [3.09, 0.0, 16.21], [3.09, 3.64, 16.33], [0.95, 3.64, 16.39], [6.08, 1.8, 17.33], [6.08, 5.48, 17.33], [3.82, 1.91, 17.38], [3.82, 5.37, 17.38], [0.78, 1.76, 19.48], [0.77, 5.58, 19.5], [3.04, 1.88, 19.54], [3.03, 5.44, 19.53], [4.0, 0.01, 20.4], [0.04, 0.02, 20.49], [0.09, 3.66, 20.69], [3.85, 3.66, 20.68], [0.78, 0.06, 22.49], [3.13, 0.08, 22.55], [3.19, 3.62, 22.72], [1.05, 3.75, 22.8], [0.09, 1.89, 23.67], [0.16, 5.46, 23.96], [3.94, 1.93, 23.75], [3.93, 5.39, 23.71], [0.71, 9.01, 6.63], [0.71, 12.85, 6.62], [2.79, 9.1, 7.31], [2.79, 12.74, 7.32], [4.01, 7.28, 7.64], [0.08, 7.29, 7.71], [0.13, 10.93, 7.85], [3.85, 10.92, 7.99], [0.76, 7.29, 9.76], [3.09, 7.28, 9.8], [3.1, 10.93, 9.99], [0.96, 10.93, 10.03], [6.09, 9.07, 10.94], [6.09, 12.78, 10.94], [3.83, 9.18, 11.01], [3.83, 12.67, 11.0], [0.77, 9.01, 13.1], [0.77, 12.84, 13.1], [3.03, 9.12, 13.15], [3.03, 12.73, 13.15], [4.0, 7.28, 14.09], [0.05, 7.28, 14.15], [0.04, 10.92, 14.27], [3.8, 10.92, 14.32], [0.75, 7.28, 16.16], [3.09, 7.28, 16.21], [3.09, 10.92, 16.33], [0.95, 10.92, 16.39], [6.08, 9.08, 17.33], [6.08, 12.76, 17.33], [3.82, 9.2, 17.38], [3.82, 12.65, 17.38], [0.74, 9.0, 19.5], [0.76, 12.82, 19.49], [3.0, 9.05, 19.51], [3.03, 12.71, 19.53], [4.0, 7.26, 20.51], [0.05, 7.28, 20.59], [0.0, 10.92, 20.67], [3.76, 10.86, 20.64], [0.74, 7.31, 22.61], [3.07, 7.33, 22.63], [3.07, 10.94, 22.66], [0.91, 10.84, 22.83], [6.04, 9.1, 23.94], [5.89, 12.73, 23.08], [3.75, 9.23, 23.8], [3.75, 12.68, 23.62], [4.31, 4.9, 43.56], [2.28, 2.47, 43.78], [2.52, 3.68, 43.77], [2.04, 1.26, 43.77], [1.26, 4.89, 42.14], [5.32, 2.47, 41.95], [5.43, 3.68, 41.94], [5.22, 1.25, 41.94], [4.31, 4.89, 40.2], [2.28, 2.46, 40.26], [2.31, 3.69, 40.27], [2.25, 1.24, 40.27], [1.26, 4.89, 38.49], [5.32, 2.46, 38.49], [5.39, 3.69, 38.49], [5.26, 1.23, 38.49], [4.31, 4.89, 36.72], [2.27, 2.46, 36.72], [2.34, 3.69, 36.72], [2.21, 1.23, 36.72], [1.26, 4.89, 34.95], [5.32, 2.46, 34.95], [5.39, 3.69, 34.95], [5.26, 1.23, 34.95], [4.31, 4.89, 33.18], [2.27, 2.46, 33.18], [2.34, 3.69, 33.18], [2.21, 1.23, 33.18], [1.26, 4.89, 31.42], [5.32, 2.46, 31.41], [5.39, 3.69, 31.42], [5.26, 1.23, 31.42], [4.29, 4.91, 29.67], [2.26, 2.48, 29.64], [2.29, 3.7, 29.67], [2.21, 1.25, 29.62], [1.21, 4.9, 27.79], [5.26, 2.52, 27.96], [5.31, 3.74, 27.83], [5.21, 1.31, 28.09], [0.06, 0.03, 26.34], [1.7, 2.5, 25.91], [2.3, 3.42, 26.43], [1.08, 1.59, 25.36], [2.28, 9.75, 43.56], [0.25, 7.33, 43.78], [0.49, 8.53, 43.77], [0.0, 6.12, 43.77], [5.33, 9.75, 42.14], [3.29, 7.32, 41.95], [3.39, 8.54, 41.94], [3.19, 6.1, 41.94], [2.28, 9.74, 40.2], [0.24, 7.32, 40.26], [0.28, 8.55, 40.27], [0.21, 6.09, 40.27], [5.32, 9.74, 38.49], [3.29, 7.32, 38.49], [3.35, 8.54, 38.49], [3.23, 6.09, 38.49], [2.27, 9.74, 36.72], [0.24, 7.32, 36.72], [0.3, 8.54, 36.72], [0.18, 6.09, 36.72], [5.32, 9.74, 34.95], [3.29, 7.32, 34.95], [3.35, 8.54, 34.95], [3.23, 6.09, 34.95], [2.27, 9.74, 33.18], [0.24, 7.32, 33.18], [0.3, 8.54, 33.18], [0.18, 6.09, 33.18], [5.32, 9.74, 31.42], [3.29, 7.32, 31.41], [3.35, 8.54, 31.42], [3.23, 6.09, 31.42], [2.3, 9.73, 29.64], [0.26, 7.32, 29.57], [0.3, 8.55, 29.56], [0.22, 6.09, 29.58], [5.39, 9.72, 27.79], [3.32, 7.28, 27.82], [3.38, 8.5, 27.84], [3.26, 6.05, 27.81], [4.13, 4.7, 26.17], [0.36, 7.33, 25.89], [0.45, 8.57, 25.86], [0.27, 6.11, 25.89], [0.25, 0.04, 43.56], [4.31, 12.18, 43.78], [4.55, 13.39, 43.77], [4.07, 10.98, 43.77], [3.29, 0.04, 42.14], [1.26, 12.18, 41.95], [1.36, 13.39, 41.94], [1.16, 10.96, 41.94], [0.24, 0.03, 40.2], [4.31, 12.17, 40.26], [4.34, 13.4, 40.27], [4.28, 10.95, 40.27], [3.29, 0.03, 38.49], [1.26, 12.17, 38.49], [1.32, 13.4, 38.49], [1.2, 10.94, 38.49], [0.24, 0.03, 36.72], [4.31, 12.17, 36.72], [4.37, 13.4, 36.72], [4.25, 10.94, 36.72], [3.29, 0.03, 34.95], [1.26, 12.17, 34.95], [1.32, 13.4, 34.95], [1.2, 10.94, 34.95], [0.24, 0.03, 33.18], [4.31, 12.17, 33.18], [4.37, 13.4, 33.18], [4.25, 10.94, 33.18], [3.29, 0.03, 31.42], [1.26, 12.17, 31.41], [1.32, 13.4, 31.42], [1.2, 10.94, 31.42], [0.23, 0.02, 29.72], [4.32, 12.12, 29.71], [4.35, 13.34, 29.75], [4.3, 10.89, 29.67], [3.27, 0.0, 28.06], [1.27, 12.18, 27.84], [1.27, 13.41, 27.88], [1.27, 10.96, 27.82], [2.41, 9.73, 26.13], [4.26, 12.29, 26.45], [4.31, 13.52, 26.42], [4.18, 11.08, 26.45]], "relaxed_positions_A": [[0.71, 1.73, 6.63], [0.71, 5.56, 6.62], [2.79, 1.82, 7.31], [2.79, 5.46, 7.32], [4.01, 14.57, 7.64], [0.08, 0.0, 7.71], [0.13, 3.65, 7.85], [3.85, 3.64, 7.99], [0.76, 0.0, 9.76], [3.09, 0.0, 9.8], [3.1, 3.64, 9.99], [0.96, 3.64, 10.03], [6.09, 1.79, 10.94], [6.09, 5.5, 10.94], [3.83, 1.9, 11.01], [3.83, 5.39, 11.0], [0.77, 1.73, 13.1], [0.77, 5.55, 13.1], [3.03, 1.84, 13.15], [3.03, 5.44, 13.15], [4.0, 0.0, 14.09], [0.05, 0.0, 14.15], [0.04, 3.64, 14.27], [3.8, 3.64, 14.32], [0.75, 0.0, 16.16], [3.09, 0.0, 16.21], [3.09, 3.64, 16.33], [0.95, 3.64, 16.39], [6.08, 1.8, 17.33], [6.08, 5.48, 17.33], [3.82, 1.91, 17.38], [3.82, 5.37, 17.38], [0.79, 1.75, 19.48], [0.77, 5.58, 19.5], [3.05, 1.87, 19.53], [3.03, 5.44, 19.53], [4.01, 0.01, 20.42], [0.05, 0.02, 20.5], [0.08, 3.66, 20.68], [3.84, 3.66, 20.69], [0.78, 0.07, 22.51], [3.13, 0.09, 22.56], [3.18, 3.61, 22.72], [1.04, 3.75, 22.79], [0.05, 1.92, 23.65], [0.11, 5.48, 23.89], [3.91, 1.93, 23.78], [3.91, 5.4, 23.72], [0.71, 9.01, 6.63], [0.71, 12.85, 6.62], [2.79, 9.1, 7.31], [2.79, 12.74, 7.32], [4.01, 7.28, 7.64], [0.08, 7.29, 7.71], [0.13, 10.93, 7.85], [3.85, 10.92, 7.99], [0.76, 7.29, 9.76], [3.09, 7.28, 9.8], [3.1, 10.93, 9.99], [0.96, 10.93, 10.03], [6.09, 9.07, 10.94], [6.09, 12.78, 10.94], [3.83, 9.18, 11.01], [3.83, 12.67, 11.0], [0.77, 9.01, 13.1], [0.77, 12.84, 13.1], [3.03, 9.12, 13.15], [3.03, 12.73, 13.15], [4.0, 7.28, 14.09], [0.05, 7.28, 14.15], [0.04, 10.92, 14.27], [3.8, 10.92, 14.32], [0.75, 7.28, 16.16], [3.09, 7.28, 16.21], [3.09, 10.92, 16.33], [0.95, 10.92, 16.39], [6.08, 9.08, 17.33], [6.08, 12.76, 17.33], [3.82, 9.2, 17.38], [3.82, 12.65, 17.38], [0.74, 9.02, 19.51], [0.76, 12.82, 19.5], [3.0, 9.06, 19.51], [3.03, 12.72, 19.53], [3.99, 7.27, 20.5], [0.04, 7.29, 20.58], [-0.0, 10.92, 20.68], [3.76, 10.87, 20.66], [0.73, 7.33, 22.6], [3.05, 7.33, 22.6], [3.06, 10.95, 22.67], [0.9, 10.86, 22.86], [6.01, 9.11, 23.92], [5.88, 12.75, 23.14], [3.74, 9.22, 23.79], [3.74, 12.69, 23.64], [4.31, 4.9, 43.54], [2.28, 2.47, 43.75], [2.52, 3.67, 43.74], [2.03, 1.26, 43.74], [1.26, 4.89, 42.12], [5.32, 2.46, 41.93], [5.42, 3.68, 41.91], [5.22, 1.25, 41.91], [4.3, 4.89, 40.17], [2.27, 2.46, 40.24], [2.31, 3.69, 40.24], [2.24, 1.23, 40.24], [1.25, 4.89, 38.47], [5.32, 2.46, 38.47], [5.38, 3.68, 38.47], [5.26, 1.23, 38.47], [4.3, 4.89, 36.7], [2.27, 2.46, 36.7], [2.33, 3.68, 36.7], [2.21, 1.23, 36.7], [1.25, 4.89, 34.93], [5.32, 2.46, 34.93], [5.38, 3.68, 34.93], [5.26, 1.23, 34.93], [4.3, 4.89, 33.16], [2.27, 2.46, 33.16], [2.33, 3.68, 33.16], [2.21, 1.23, 33.16], [1.25, 4.89, 31.39], [5.32, 2.46, 31.39], [5.38, 3.68, 31.39], [5.26, 1.23, 31.39], [4.29, 4.9, 29.63], [2.26, 2.46, 29.64], [2.29, 3.68, 29.69], [2.22, 1.23, 29.6], [1.2, 4.91, 27.76], [5.27, 2.51, 27.95], [5.3, 3.73, 27.83], [5.23, 1.29, 28.06], [0.05, 0.01, 26.25], [1.7, 2.5, 25.97], [2.32, 3.39, 26.51], [1.06, 1.63, 25.38], [2.28, 9.75, 43.54], [0.24, 7.32, 43.75], [0.48, 8.53, 43.74], [0.0, 6.12, 43.74], [5.32, 9.75, 42.12], [3.29, 7.32, 41.93], [3.39, 8.54, 41.91], [3.19, 6.1, 41.91], [2.27, 9.74, 40.17], [0.24, 7.32, 40.24], [0.27, 8.54, 40.24], [0.21, 6.09, 40.24], [5.32, 9.74, 38.47], [3.29, 7.31, 38.47], [3.35, 8.54, 38.47], [3.23, 6.09, 38.47], [2.27, 9.74, 36.7], [0.24, 7.31, 36.7], [0.3, 8.54, 36.7], [0.18, 6.09, 36.7], [5.32, 9.74, 34.93], [3.29, 7.31, 34.93], [3.35, 8.54, 34.93], [3.23, 6.09, 34.93], [2.27, 9.74, 33.16], [0.24, 7.31, 33.16], [0.3, 8.54, 33.16], [0.18, 6.09, 33.16], [5.32, 9.74, 31.39], [3.29, 7.31, 31.39], [3.35, 8.54, 31.39], [3.23, 6.09, 31.39], [2.3, 9.74, 29.6], [0.26, 7.32, 29.57], [0.29, 8.55, 29.56], [0.23, 6.09, 29.58], [5.4, 9.69, 27.76], [3.31, 7.27, 27.81], [3.35, 8.49, 27.82], [3.27, 6.04, 27.81], [4.14, 4.67, 26.14], [0.36, 7.33, 25.91], [0.43, 8.57, 25.89], [0.26, 6.11, 25.9], [0.24, 0.04, 43.54], [4.31, 12.18, 43.75], [4.55, 13.38, 43.74], [4.07, 10.97, 43.74], [3.29, 0.04, 42.12], [1.26, 12.17, 41.93], [1.36, 13.39, 41.91], [1.16, 10.96, 41.91], [0.24, 0.03, 40.17], [4.31, 12.17, 40.24], [4.34, 13.4, 40.24], [4.28, 10.94, 40.24], [3.29, 0.03, 38.47], [1.25, 12.17, 38.47], [1.32, 13.39, 38.47], [1.2, 10.94, 38.47], [0.24, 0.03, 36.7], [4.3, 12.17, 36.7], [4.37, 13.39, 36.7], [4.24, 10.94, 36.7], [3.29, 0.03, 34.93], [1.25, 12.17, 34.93], [1.32, 13.39, 34.93], [1.2, 10.94, 34.93], [0.24, 0.03, 33.16], [4.3, 12.17, 33.16], [4.37, 13.39, 33.16], [4.24, 10.94, 33.16], [3.29, 0.03, 31.39], [1.25, 12.17, 31.39], [1.32, 13.39, 31.39], [1.2, 10.94, 31.39], [0.22, 0.01, 29.68], [4.31, 12.12, 29.71], [4.34, 13.35, 29.74], [4.3, 10.89, 29.67], [3.26, 0.01, 28.03], [1.27, 12.17, 27.82], [1.25, 13.4, 27.85], [1.28, 10.95, 27.8], [2.4, 9.72, 26.07], [4.27, 12.26, 26.47], [4.34, 13.49, 26.45], [4.17, 11.05, 26.46]], "largest_force_eV_per_A": 0.077}, "notes_on_the_results": {"warnings": ["The joined cell has rearranged, moving an atom of N in CdCN₂ by 1.4 Å, and another search could end elsewhere."]}, "run_times": ["structure search with the learned potential PET-MAD and D3 (228 atoms): 1,021 s on 16 vCPUs (AMD EPYC).", "r²SCAN+rVV10 potentials and edges of a bulk crystal in our DFT code, 2 runs (4 to 16 atoms): 4 to 27 s each on 16 vCPUs (AMD EPYC).", "HSE06 band edges of a bulk crystal in our DFT code, 2 runs (4 to 16 atoms): 6 to 15 s each on 16 vCPUs (AMD EPYC).", "r²SCAN+rVV10 relaxation of a slab in our DFT code, 3 runs (96 to 228 atoms): 107 to 1,440 s each on 16 vCPUs (AMD EPYC, Intel Xeon).", "r²SCAN+rVV10 single point of a slab in our DFT code, 3 runs (96 to 228 atoms): 62 to 475 s each on 16 vCPUs (AMD EPYC)."]}